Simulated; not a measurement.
{"formula": "LaAgZn", "space_group": "Imm2", "property": "Bader charges", "method": {"name": "r²SCAN, with Bader's analysis of the density", "program": "our DFT code", "known_error": "In our tests on over 100 crystals, our DFT code's and VASP's mean charges of an element differed by 0.01 e in the median, and by about 0.3 e at most, in perchlorates, where our DFT code's match a calculation with all the electrons."}, "notes": ["A Bader charge is not an oxidation state: in a salt it's usually smaller, and in an alloy it also counts how the atoms share the space.", "Our own script averages the atoms' charges, and gives any maximum of the density on a bond between two like atoms of a non-metal or metalloid to those atoms.", "Electrons between the atoms, as in an electride, count as an atom's unless the density has a maximum there."], "caution": "The crystal's structure or ground state is in some doubt; see the notes after the results.", "values": {"mean_charges_e": {"La": 1.38, "Ag": -0.89, "Zn": -0.49}, "mean_basin_volumes_Å3": {"La": 23.9, "Ag": 25.1, "Zn": 20.8}}, "structure": {"cell": {"a": 4.729, "b": 7.4, "c": 7.979}, "sites": [["La", "2a", 0, 0, 0], ["La", "2b", 0, 0.5, 0.0676], ["Ag", "4d", 0, 0.2099, 0.3701], ["Zn", "4d", 0, 0.3071, 0.7029]], "relaxed_in": "r²SCAN", "starting_structure": "a guess, made by putting other elements into another crystal's structure, and relaxing or resizing it with learned potentials"}, "ground_state": {"method": "r²SCAN", "program": "our DFT code", "energy_above_hull_meV_per_atom": 0, "magnetic_order": "none"}, "notes_on_the_results": {"notes": ["The remaining notes are on the crystal's structure and ground state.", "Learned potentials relaxed some other structures of this formula and put them higher, and DFT didn't calculate them, so one may still be lower."]}, "run_times": {"this_property": ["Our DFT code, r²SCAN single point with Bader charges (6 atoms, 720 k-points): 42 s on 4 vCPUs (AMD EPYC)."]}}